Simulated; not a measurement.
{"reaction": "Ta(N(CH3)2)5 + SiH2Cl2 → Ta(N(CH3)2)4(SiHCl2) + HN(CH3)2", "what": "Silylation in the gas: the SiHCl2 of SiH2Cl2 takes the place of N(CH3)2 on Ta, and that leaves with its H.", "about": "One reaction of two uncharged molecules in the gas. The first is a precursor for atomic layer or chemical vapour deposition, a fragment of one or the product of its earlier exchanges, and the other a co-reactant, etchant, by-product or radical that it may meet. Such reactions run where doses overlap, and are only analogues of those on a surface. The reaction was listed by rule, so the same pair may react faster in another way, and its molecules may never have been made. Each is taken as a monomer, though some, such as BH3 and many of Al's, dimerise. Formulas show which atoms are joined, and no multiple bonds.", "method": {"program": "PySCF 2.15.1, in Gaussian basis sets with density fitting. Elements beyond Kr have scalar-relativistic core potentials, and lighter ones no relativity.", "search": "The learned potential OrbMol-v2 searched each molecule's shapes, conformers and spins. It sought the path from random guesses with the bonds half made, and by drawing the free molecules together, and followed each saddle down on both sides. Isomers of one complex are taken to interconvert freely.", "structures": "The lowest few forms of each molecule and the lowest path's saddles were relaxed in ωB97X-D3(BJ), in def2-TZVP with def2-SVP on C and H. So were that path's intermediates, and the reactants' complex and the deepest one where the potential binds them by over 34 kJ/mol, in one whole spin. That functional also gave the harmonic vibrations (by finite differences), the dipoles, the Mayer bond orders and the Hirshfeld charges, whose free atoms are spherical, spin-restricted Hartree–Fock ones.", "energies": "Single points on those structures in def2-TZVPD, with no counterpoise correction. ωB97M-V is the main method, and each molecule has the spin that is lowest in it. Open shells are unrestricted, and so is a singlet saddle, pair's complex or molecule with a partly filled d shell, where ωB97X-D3(BJ) finds that lower. Those states were tested for stability only in that functional, from which the others start. The d⁰ molecules of Cr, Ru and Os were tested too, unless a doubt says otherwise, but are taken as open shells only where all four functionals prefer that by 8 kJ/mol or more, since exact exchange favours it. Other singlet molecules are restricted and untested. r²SCAN has no exact exchange, and usually puts barriers too low. Spin–orbit coupling is left out, but for the levels of free O, OH and halogen atoms, which are from separate first-order PBE0 runs in our DFT code.", "thermal_terms": "Ideal gases at 1 bar, of rigid rotors with unscaled harmonic vibrations, each in one conformer. The entropy of modes under about 100 cm⁻¹ is damped by Grimme's formula. All the methods share these terms.", "rates": "Transition-state theory from the free reactants over each saddle, with Eckart's tunnelling. That is in series with their meeting, as hard spheres 5 Å across, and with the products' parting, by detailed balance with such a meeting (or for a single product, with its falling apart at kT/h). They're forward rates, in the limit of high pressure, with any complex in a steady state. An error of 10 kJ/mol changes one eightfold at 300 °C. The shared entropies' error can be tenfold too, and isn't in the spread."}, "known_errors": ["Against measurements on small molecules, ωB97M-V missed three of our five marks. Its reaction enthalpies are off by 7 kJ/mol on average (8%) in 27 cases with no transition metal, which passed, and by 20 (24%) in 14 with one, which missed. Its 16 rates of abstraction are off threefold on average, which passed. Its 12 other rates are off twentyfold, and their changes between like cases by 106%, which missed. The worst are its only two of transition metals: Ti(NMe2)4 with NH3 is ten million times too slow, for no known reason, and Fe(CO)4 with H2, which changes spin, 20,000 times too fast. Its 20 activation energies are off by 7 kJ/mol (42%), which missed. In that order CCSD(T), which lacks that Ti case, is off by 6%, 16%, elevenfold, eightfold and 21%. Four more cases have no calculated rate. Nearly all the rates are of silanes and germanes, and none is of Mo, W, Ru, Rh or Ir, nor of an exchange between centres, a silylation, an addition to an oxo or a transfer of O.", "In 47 random cases with a rate, most of them small, a separate search from other random starts gave one over ten times higher in 1 (2%), by 300,000 times, and over ten times lower in 2.", "DFT refines only the potential's lowest saddle for a stage, unless that fails. "], "molecules": {"Ta(N(CH3)2)5": {"spin": "singlet", "reacting_bonds": ["Ta–N 2.02 Å, order 1.10"], "charges_e": ["Ta +0.73"], "dipole_D": 0.64, "symmetry_number": 2}, "SiH2Cl2": {"spin": "singlet", "reacting_bonds": ["H–Si 1.47 Å, order 0.94"], "dipole_D": 1.23, "symmetry_number": 2}, "Ta(N(CH3)2)4(SiHCl2)": {"spin": "singlet", "reacting_bonds": ["Ta–Si 2.63 Å, order 0.82"], "charges_e": ["Ta +0.60"], "dipole_D": 5.41, "symmetry_number": 1}, "HN(CH3)2": {"spin": "singlet", "reacting_bonds": ["H–N 1.01 Å, order 0.98"], "dipole_D": 1.07, "symmetry_number": 1}}, "reaction_enthalpy_at_298_K_kJ_mol": {"ωB97M-V": 43.8, "PW6B95-D3(BJ)": 35.6, "PBE0-D3(BJ)": 29.3, "r²SCAN-D4": 45.3, "range": "16.0 kJ/mol, 42% of their mean size", "signs": "agree"}, "of_which_zero_point_kJ_mol": 9.1, "reaction_entropy_at_298_K_J_mol_K": 12.5, "ωB97M-V_reaction_free_energy_at_1_bar_kJ_mol": {"100 °C": 39.7, "200 °C": 39.4, "300 °C": 39.2, "400 °C": 39.2}, "paths": [{"whole_spin": "singlet", "tries": 320, "path": "The lowest found. A lower one may exist.", "stages": [{"saddle_between": "the reactants' complex and an intermediate that of the reacting bonds has only the old Ta–N and the new H–N, by descents on the potential, whose saddle is like this one", "imaginary_mode_cm-1": "1270i", "enthalpy_over_the_free_reactants_at_298_K_kJ_mol": {"ωB97M-V": 69.3, "PW6B95-D3(BJ)": 65.9, "PBE0-D3(BJ)": 46.8, "r²SCAN-D4": 56.0, "range": "22.5 kJ/mol, 38% of their mean size", "signs": "agree"}, "of_which_zero_point_kJ_mol": -2.3, "entropy_at_298_K_J_mol_K": -164.0, "parting": ["Ta–N 2.22 Å, order 0.57", "H–Si 1.82 Å, order 0.76"], "forming": ["Ta–Si 4.33 Å, order 0.00", "H–N 1.34 Å, order 0.31"], "charge_on_the_first_reactants_atoms_e": 0.33, "structure_Å": "Ta 0.00 0.00 0.00; C 0.25 -2.22 2.05; H 0.00 -3.29 1.94; H -0.66 -1.71 2.40; H 1.02 -2.12 2.83; N 0.71 -1.66 0.79; C 1.93 -2.28 0.30; H 2.75 -2.18 1.04; H 1.79 -3.36 0.11; H 2.26 -1.81 -0.63; C 1.88 0.84 2.25; H 1.80 0.71 3.35; H 2.37 -0.06 1.84; H 2.56 1.69 2.07; N 0.58 1.05 1.64; C -0.04 2.23 2.22; H -0.21 2.10 3.31; H -1.01 2.44 1.75; H 0.60 3.12 2.10; C -1.02 -0.50 -2.97; H -1.22 0.56 -2.77; H -0.24 -0.56 -3.75; H -1.95 -0.95 -3.39; N -0.62 -1.21 -1.76; C -0.14 -2.54 -2.10; H 0.84 -2.52 -2.62; H -0.86 -3.05 -2.77; H -0.05 -3.15 -1.19; C -2.38 1.77 -0.59; H -3.27 1.42 -1.15; H -1.63 2.14 -1.31; H -2.68 2.62 0.05; N -1.82 0.69 0.21; C -2.68 0.29 1.32; H -2.27 -0.58 1.83; H -3.68 0.02 0.95; H -2.78 1.11 2.05; C 1.97 0.51 -2.31; H 1.75 1.03 -3.26; H 1.76 -0.56 -2.47; H 3.05 0.63 -2.11; N 1.17 1.04 -1.22; C 1.45 2.45 -1.00; H 1.32 3.03 -1.93; H 2.49 2.61 -0.65; H 0.78 2.88 -0.24; Cl -5.12 -1.14 -1.05; Si -3.44 -2.42 -1.05; H -1.83 -1.61 -1.35; H -3.98 -3.59 -1.80; Cl -3.36 -3.20 0.92"}, {"saddle_between": "an intermediate that of the reacting bonds has only the old Ta–N and the new H–N and the products' complex, by descents in DFT", "imaginary_mode_cm-1": "88i", "enthalpy_over_the_free_reactants_at_298_K_kJ_mol": {"ωB97M-V": 78.5, "PW6B95-D3(BJ)": 64.2, "PBE0-D3(BJ)": 74.4, "r²SCAN-D4": 89.1, "range": "24.9 kJ/mol, 33% of their mean size", "signs": "agree"}, "of_which_zero_point_kJ_mol": 20.0, "entropy_at_298_K_J_mol_K": -203.7, "parting": ["Ta–N 2.51 Å, order 0.32", "H–Si 2.58 Å, order 0.11"], "forming": ["Ta–Si 3.46 Å, order 0.25", "H–N 1.02 Å, order 0.89"], "other_bonds_between_the_two": ["Ta–Cl 2.84 Å, order 0.41"], "charge_on_the_first_reactants_atoms_e": 0.3, "structure_Å": "Ta 0.00 0.00 0.00; C -1.91 0.68 2.24; H -1.64 1.44 2.99; H -3.01 0.58 2.23; H -1.49 -0.28 2.56; N -1.42 1.05 0.92; C -2.14 2.19 0.40; H -3.20 1.93 0.21; H -2.13 3.03 1.12; H -1.71 2.53 -0.55; C 0.82 -1.47 2.58; H 0.03 -2.13 2.23; H 0.54 -1.09 3.59; H 1.75 -2.05 2.70; N 1.01 -0.36 1.66; C 1.92 0.62 2.25; H 2.20 1.40 1.53; H 1.46 1.11 3.13; H 2.85 0.14 2.59; C 1.14 2.00 -2.17; H 2.18 2.40 -2.24; H 1.08 1.11 -2.81; H 0.47 2.76 -2.60; N 0.79 1.70 -0.80; C 0.90 2.91 0.00; H 0.50 2.76 1.01; H 1.96 3.23 0.10; H 0.35 3.75 -0.46; C -0.54 -3.07 -0.04; H -1.09 -3.72 0.66; H 0.52 -3.11 0.25; H -0.65 -3.50 -1.05; N -1.06 -1.71 0.03; C -2.52 -1.75 -0.05; H -2.86 -2.17 -1.01; H -2.94 -0.75 0.05; H -2.92 -2.39 0.76; C 2.37 -2.33 -1.20; H 1.55 -2.84 -1.71; H 3.30 -2.49 -1.78; H 2.51 -2.75 -0.19; N 2.07 -0.89 -1.10; C 3.28 -0.17 -0.67; H 3.57 -0.52 0.33; H 3.08 0.90 -0.62; H 4.12 -0.36 -1.35; Cl -1.72 0.41 -2.22; Si -0.42 -1.03 -3.28; H 1.81 -0.61 -2.04; H -0.63 -0.38 -4.63; Cl -1.75 -2.67 -3.54"}], "lowest_complexes_found": [{"what": "the products' complex", "enthalpy_over_the_free_reactants_at_298_K_kJ_mol": {"ωB97M-V": -15.8, "PW6B95-D3(BJ)": -25.2, "PBE0-D3(BJ)": -17.5, "r²SCAN-D4": -1.5, "range": "23.7 kJ/mol, 158% of their mean size", "signs": "too near zero to tell"}, "entropy_at_298_K_J_mol_K": -206.0, "parting": ["Ta–N 2.45 Å, order 0.31", "H–Si 2.73 Å, order 0.00"], "forming": ["Ta–Si 2.77 Å, order 0.80", "H–N 1.02 Å, order 0.92"], "charge_on_the_first_reactants_atoms_e": 0.2}, {"what": "an intermediate that of the reacting bonds has only the old Ta–N and the new H–N", "enthalpy_over_the_free_reactants_at_298_K_kJ_mol": {"ωB97M-V": 39.5, "PW6B95-D3(BJ)": 31.7, "PBE0-D3(BJ)": 42.2, "r²SCAN-D4": 54.0, "range": "22.3 kJ/mol, 53% of their mean size", "signs": "agree"}, "entropy_at_298_K_J_mol_K": -193.0, "parting": ["Ta–N 2.37 Å, order 0.39", "H–Si 2.40 Å, order 0.19"], "forming": ["Ta–Si 4.32 Å, order 0.00", "H–N 1.03 Å, order 0.88"], "other_bonds_between_the_two": ["Ta–Cl 2.69 Å, order 0.56"], "charge_on_the_first_reactants_atoms_e": 0.32}]}], "rates": {"°C": [100, 200, 300, 400], "log10_rate_constant_cm3_per_molecule_and_s": {"ωB97M-V": [-28.1, -25.6, -24.0, -22.8], "PW6B95-D3(BJ)": [-26.1, -24.1, -22.7, -21.7], "PBE0-D3(BJ)": [-27.5, -25.2, -23.6, -22.5], "r²SCAN-D4": [-29.6, -26.8, -25.0, -23.6], "range": [3.5, 2.7, 2.3, 1.9]}, "ωB97M-V_log10_chance_per_collision": [-18.5, -16.1, -14.5, -13.3], "ωB97M-V_limited_at_300_°C_by": "a saddle"}, "run_times": ["search over shapes, conformers and spins, with the learned potential OrbMol-v2, 2 runs (41 to 46 atoms): 223 to 415 s each on 16 vCPUs (AMD EPYC, Intel Xeon).", "ωB97X-D3(BJ) relaxations and vibrations, and single points in four functionals, in PySCF, 2 runs (41 to 46 atoms): 8,512 to 12,673 s each on 32 vCPUs (AMD EPYC).", "search over shapes, conformers and spins, with the learned potential OrbMol-v2, 2 runs (5 to 10 atoms): 13 to 25 s each on 4 vCPUs (AMD EPYC, Intel Xeon).", "ωB97X-D3(BJ) relaxations and vibrations, and single points in four functionals, in PySCF, 2 runs (5 to 10 atoms): 66 to 95 s each on 4 vCPUs (AMD EPYC).", "search for a reaction's path, with the learned potential OrbMol-v2 (51 atoms): 8,321 s on 16 vCPUs (AMD EPYC).", "ωB97X-D3(BJ) saddle search and vibrations, and single points in four functionals, in PySCF, 2 runs (51 atoms): 25,221 to 49,011 s each on 32 vCPUs (AMD EPYC, Intel Xeon).", "ωB97X-D3(BJ) relaxation of a complex, its vibrations, and single points in four functionals, in PySCF, 2 runs (51 atoms): 23,990 to 25,523 s each on 32 vCPUs (AMD EPYC).", "search for a reaction's path, with the learned potential OrbMol-v2 (51 atoms): 5,122 s on 32 vCPUs (AMD EPYC)."]}